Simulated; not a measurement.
{"formula": "PdNb4Se8", "space_group": "P6_3/mmc", "property": "Bader charges", "method": {"name": "r²SCAN, with Bader's analysis of the density", "program": "our DFT code", "known_error": "In our tests on over 100 crystals, our DFT code's and VASP's mean charges of an element differed by 0.01 e in the median, and by about 0.3 e at most, in perchlorates, where our DFT code's match a calculation with all the electrons."}, "notes": ["Sites are numbered by element in the order of the structure's list, and are given only where an element's atoms differ by 0.05 e or more.", "A Bader charge is not an oxidation state: in a salt it's usually smaller, and in an alloy it also counts how the atoms share the space.", "Our own script averages the atoms' charges, and gives any maximum of the density on a bond between two like atoms of a non-metal or metalloid to those atoms.", "Electrons between the atoms, as in an electride, count as an atom's unless the density has a maximum there."], "structure": {"cell": {"a": 7.005, "c": 12.871}, "sites": [["Pd", "2a", 0, 0, 0], ["Nb", "2b", 0, 0, 0.25], ["Nb", "6h", 0.4891, 0.9782, 0.25], ["Se", "4f", "1/3", "2/3", 0.1135], ["Se", "12k", 0.1694, 0.3388, 0.6249]], "relaxed_in": "r²SCAN", "starting_structure": "a guess, made by putting other elements into another crystal's structure, and relaxing or resizing it with learned potentials"}, "values": {"mean_charges_e": {"Pd": 0.25, "Nb": 1.44, "Se": -0.75}, "charges_of_unlike_sites_e": {"Nb1": 1.5, "Nb2": 1.42}, "mean_basin_volumes_Å3": {"Pd": 16.7, "Nb": 14.2, "Se": 25.0}}, "ground_state": {"method": "r²SCAN", "program": "our DFT code", "energy_above_hull_meV_per_atom": 0, "magnetic_order": "none"}, "run_times": {"this_property": ["Our DFT code, r²SCAN single point with Bader charges (26 atoms, 196 k-points): 30 s on 16 vCPUs (Intel Xeon)."]}}